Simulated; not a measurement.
{"film": "amorphous In–Ga–Zn oxide (In:Ga:Zn = 1:2:1)", "defect": "one added O", "series": "Added O atoms in amorphous In–Ga–Zn oxide (In:Ga:Zn = 1:2:1), from site to site", "method": "Plane-wave PAW DFT in our DFT code, at the one k-point (¼, ¼, ¼) and at the film's own fixed lattice. r²SCAN found the structures, with the middle of a smooth cutoff at 330 eV in the searches and then at 540 eV. HSE06, DD-PBE0 and HISS are single points at those structures, at 510 eV. DD-PBE0 has 1/ε∞ = 0.287 of exact exchange, by the film's calculated ε∞, and HISS is a double range-separated hybrid. An even number of electrons was relaxed without spin, and then tested for a lower magnetic state in r²SCAN, but in the hybrids only at a peroxide's saddles with a narrow gap. \"HSE06, relaxed\" is no single point, but has each structure converged again in HSE06. At each charge DFT relaxed starting structures about the site. Where a first round of those gave a form of the wanted sort, with an even number of electrons, a learned potential proposed more. The lowest form of that sort was taken, which needn't be the lowest in the cell. Where hops were searched, it then settled, step by step, into any lower minimum that it reaches with its charge kept, either over less than 0.2 eV or, if that minimum is no hop away, by a way no higher than its lowest hop. The film wasn't annealed about it. At −2 the added O is an oxide ion like the rest, and is taken to be the one that is left over when all O are matched to the perfect film's sites by the least movement. At 0 two O are bonded, as a peroxide. The first starts lay within about 3.5 Å of the chosen O, and were followed wherever they relaxed to. The charge −1, which has one hole within 4.2 Å of the added O, was searched from their forms. A single hole counts as trapped if two atoms have at least 0.45 of its spin in r²SCAN, by Hirshfeld's moments. r²SCAN tends to spread a hole, and to distort the film too little about it. It may find none where a hybrid would, and the hybrids' single points may bind one too weakly. That, or a missed form, would make the correlation energy U too low. So a hole was also relaxed in HSE06 directly, with the metals pushed back from one O near the defect, and the spin set there. It began from r²SCAN's lowest minimum, or from the form with no hole, and r²SCAN's starts may include its result. In \"HSE06, relaxed\", levels and comparisons between sites take the lower of the two forms, unless that hole went over 4.2 Å away. Where it's over 0.1 eV the lower, those comparisons leave out the other methods' values that involve this charge, as a film's means always do. They leave out those values in every method where HSE06's hole didn't stay at the defect, and r²SCAN's lies over 0.2 eV above one that spread or went elsewhere. A hop moves the defect by over 1.5 Å, or changes which anions are bonded to each other. It keeps its charge all the way, and in r²SCAN has a barrier back of at least 0.15 eV. Ways on which the charge leaves for a band weren't aimed at, and don't count. An oxide ion often moves by pushing on the next, so any O within 3 Å of it may make that move. But where the spare's own place moves no more than 1.5 Å, it's called a rearrangement, and isn't ranked among the ion's hops. A peroxide's paths were searched without spin, so a lower one on which its two holes part would be missed. A hop's barrier is r²SCAN's highest saddle over the start, with no zero-point energy or correction for images. Where it has several, those within 0.1 eV of that one were tested too, and some lower ones, as where its prefactor is large. So was every saddle at which a peroxide's bond is over 1.6 Å long, or shared with a third O, as the hybrids raise those. Its rate adds the waiting time over any of them that lengthens the wait by a quarter or more in some method. An untested one may still be the slowest. A rate is along that one way, and counts no time in any minimum but the start. A hop's end may fall further. A single hop may be undone, so these aren't the activation energies of diffusion. Climbing-image nudged elastic bands (NEBs) ran towards the likeliest neighbouring minima. A saddle was sought at each hump, and any that converged was relaxed down both sides, until saddles, or NEBs with no hump, joined the two ends, or a few rounds had run. The lowest hops found are given, with each sort of end in turn. Rates are from harmonic transition-state theory with quantum modes and no thermal expansion, times Skodje and Truhlar's tunnelling factor for a parabolic barrier. A prefactor is one saddle's rate divided by exp(−barrier/kT), so it includes the zero-point energy, which the barrier leaves out. Every method's rate has r²SCAN's prefactor, in which any other mode within 15 cm⁻¹ of zero counts as 15. The modes are the whole cell's, at the lower cutoff. Structures and charges are r²SCAN's. A way that was still unjoined after a few rounds of NEBs was dropped, unless those put it under every joined hop, in which case more were run. In, Ga and Zn count as bonded to O, F or N within 2.65, 2.35 and 2.5 Å, and to Cl within 0.35 more. Two anions are bonded within 2.1 Å, or 2.3 with Cl. A metal's count of O leaves out an added O₂. Its bond to O is broken or made if it passes that length by 0.15 Å on both sides.", "film's_making": "The film is modelled by 8 cubic, periodic and stoichiometric cells of 171 atoms, with no surface and no hydrogen of their own. A learned potential cooled each from a melt, at 10 K/ps from 1,900 to 700 K, at no pressure. r²SCAN relaxed the cells to zero pressure, though a cube keeps a shear stress of about 1 GPa, and aged them: it put a vacancy (neutral, and +2) or a proton at each O, or a hydride beside each metal atom, relaxed, undid that and relaxed again, and kept any form that was over 0.04 eV lower with no O–O or metal–metal bond. A wider search can still find lower ones. A sputtered or ALD film isn't made so, and its structure may differ.", "known_errors": "At 14 sites of seven such defects in two compositions, r²SCAN's search was repeated with about twice the starts and paths. Two, of F and Cl in an O's place, found lower starts and hadn't ended. Of the others' 14 lowest barriers, eight stayed within 0.05 eV, and six fell, by 3 to 23%, so a lower hop is often missed. Converged again in cells four times as large, in r²SCAN at the lower cutoff, 13 barriers moved by 0.06 eV (root mean square; 4% of their mean), and one of them by about 20%. Another, which moves 26 atoms, didn't converge there. At the same structures, 94 r²SCAN barriers, none of them O₂'s, differed in VASP by 0.05 eV (root mean square; 4% of their mean), and the oxide ion's by 9%. Against the RPA at the same structures, 131 barriers of F, Cl, N₂ and the oxide ion differed by 8% in r²SCAN, 4% in HSE06, 5% in DD-PBE0 and 14% in HISS (root mean squares, over their mean of 1.3 eV). But 31 of a peroxide were on average 5% under the RPA's in r²SCAN, and 28% over it in HSE06, 33% in DD-PBE0 and 55% in HISS. These defects' prefactors weren't tested, and nor was the harmonic approximation.", "lab_check": "We know of no measured barrier or rate that is surely this defect's, so these values are unchecked.", "cell": {"atoms": "In18 Ga36 Zn18 O99", "side_Å": 13.02, "film's_density_g/cm³": 5.66}, "site": "cell 6, site 161, an O that was chosen at random, apart from its cell's others", "charges": [{"charge": "−2", "start": {"it_is": "an oxide ion", "its_anions": [{"atom": "O", "its_metals_(and_how_many_O_each_has)": "Ga at 1.92 Å (5 O), Ga at 2.00 Å (5 O), In at 2.11 Å (6 O), In at 2.18 Å (5 O)", "Bader_charge_e": -1.31}]}, "other_charges'_lowest_forms,_with_electrons_at_the_conduction_edge": {"0": {"away_Å": 6.3, "over_this_start,_with_that_move_but_no_barrier_eV": {"r²SCAN": 1.31, "HSE06": 1.63, "DD-PBE0": 2.53, "HISS": 2.39, "HSE06, relaxed": 1.69}}, "−1": {"away_Å": 0.2, "over_this_start,_with_that_move_but_no_barrier_eV": {"r²SCAN": 1.14, "HSE06": 1.53, "DD-PBE0": 1.99, "HISS": 1.97, "HSE06, relaxed": 1.53}}}, "search": "22 relaxations at neighbouring places, 19 NEBs and 24 saddles, some of which may be the same", "hops": [{"hop": "the spare oxide ion moves on", "the_spare's_place_moves,_whichever_O_takes_it,_by_Å": 4.42, "saddles_on_the_way": 3, "film's_change": {"furthest_move": "O by 1.87 Å", "move_over_0.5_Å": "6 O, 3 In and 2 Zn", "bonds_broken": "7 In–O, 2 Ga–O and 2 Zn–O", "bonds_made": "6 In–O, 1 Ga–O and 2 Zn–O"}, "saddle": {"its_unstable_mode_moves_most": "O", "moving_O's_metals": "In at 2.05 Å (5 O), In at 2.09 Å (7 O), In at 2.27 Å (6 O)", "atoms_within_3.5_Å_of_the_moving_O_xyz": "O 0.00 0.00 0.00; In -1.74 -0.43 1.00; In 0.69 0.44 -1.92; In 0.86 1.99 0.65; O 2.43 0.37 -0.44; Ga 2.28 -1.36 0.22; O -0.59 2.50 -0.88; O -1.82 -2.23 -0.17; O -0.70 -0.60 2.78; O 1.08 -2.78 0.11; O 1.71 1.00 2.29; Ga -0.32 -2.80 -1.13; O -2.98 0.98 0.17; O 0.15 -1.89 -2.65; O -1.11 0.66 -3.07", "imaginary_wavenumber_cm⁻¹": 58}, "end": {"it_is": "an oxide ion", "its_anions": [{"atom": "O", "its_metals_(and_how_many_O_each_has)": "Zn at 1.95 Å (4 O), In at 2.09 Å (5 O), In at 2.16 Å (5 O)", "Bader_charge_e": -1.26}]}, "end_over_the_start_eV": {"r²SCAN": 0.59, "HSE06": 0.66, "DD-PBE0": 0.71, "HISS": 0.89, "HSE06, relaxed": 0.64}, "barrier_eV": {"r²SCAN": 0.76, "HSE06": 0.88, "DD-PBE0": 0.93, "HISS": 1.09, "HSE06, relaxed": 0.88}, "barrier's_range_across_methods": {"eV": 0.33, "percent_of_their_mean": 36}, "zero-point_change_eV": -0.07, "other_saddles_that_slow_it": [{"over_r²SCAN's_highest_eV": {"r²SCAN": -0.13, "HSE06": -0.21, "DD-PBE0": -0.23, "HISS": -0.26}, "imaginary_wavenumber_cm⁻¹": 110, "zero-point_change_eV": -0.04, "prefactor_THz": {"100 °C": 61.0, "250 °C": 54.0, "400 °C": 51.0}}], "rates": {"100 °C": {"prefactor_THz": 250.0, "log10_of_the_rate_per_second": {"r²SCAN": 4.1, "HSE06": 2.5, "DD-PBE0": 1.8, "HISS": -0.4, "HSE06, relaxed": 2.5}, "range_in_decades": 4.4}, "250 °C": {"prefactor_THz": 190.0, "log10_of_the_rate_per_second": {"r²SCAN": 6.9, "HSE06": 5.8, "DD-PBE0": 5.3, "HISS": 3.8, "HSE06, relaxed": 5.8}, "range_in_decades": 3.1}, "400 °C": {"prefactor_THz": 180.0, "log10_of_the_rate_per_second": {"r²SCAN": 8.4, "HSE06": 7.6, "DD-PBE0": 7.2, "HISS": 6.0, "HSE06, relaxed": 7.6}, "range_in_decades": 2.3}}, "notes": ["Its rates count the other saddle given too, while the barrier and the prefactor beside them are those of r²SCAN's highest alone. A height over it is from single points at both saddles, as the search left them, with spin tested only at a narrow gap. Relaxed HSE06 takes HSE06's."]}, {"hop": "the spare oxide ion moves on", "the_spare's_place_moves,_whichever_O_takes_it,_by_Å": 3.56, "saddles_on_the_way": 2, "film's_change": {"furthest_move": "O by 2.05 Å", "move_over_0.5_Å": "4 O and 1 In", "bonds_broken": "1 In–O, 2 Ga–O and 1 Zn–O", "bonds_made": "2 In–O and 2 Zn–O"}, "saddle": {"its_unstable_mode_moves_most": "O", "moving_O's_metals": "Ga at 1.87 Å (5 O), In at 2.02 Å (6 O), In at 2.16 Å (5 O)", "atoms_within_3.5_Å_of_the_moving_O_xyz": "O 0.00 0.00 0.00; Ga -0.18 -1.86 -0.15; In 0.62 1.75 -0.81; In -1.30 0.70 1.58; O -1.86 -1.28 0.92; Ga 2.18 -0.44 1.26; O 1.09 -1.94 1.26; O -0.39 2.55 0.92; O 1.04 -2.01 -1.59; O 2.29 1.37 0.74; O -1.28 1.70 -1.98; Zn -1.72 -0.13 -2.68; O 2.15 1.06 -2.14", "imaginary_wavenumber_cm⁻¹": 104}, "end": {"it_is": "an oxide ion", "its_anions": [{"atom": "O", "its_metals_(and_how_many_O_each_has)": "Ga at 1.92 Å (5 O), In at 2.09 Å (6 O), In at 2.14 Å (5 O)", "Bader_charge_e": -1.29}]}, "end_over_the_start_eV": {"r²SCAN": 0.06, "HSE06": 0.02, "DD-PBE0": -0.01, "HISS": -0.12, "HSE06, relaxed": 0.03}, "barrier_eV": {"r²SCAN": 0.86, "HSE06": 0.84, "DD-PBE0": 0.84, "HISS": 0.79, "HSE06, relaxed": 0.84}, "barrier's_range_across_methods": {"eV": 0.07, "percent_of_their_mean": 8}, "zero-point_change_eV": -0.01, "other_saddles_that_slow_it": [{"over_r²SCAN's_highest_eV": {"r²SCAN": -0.13, "HSE06": -0.11, "DD-PBE0": -0.1, "HISS": -0.06}, "imaginary_wavenumber_cm⁻¹": 99, "zero-point_change_eV": -0.01, "prefactor_THz": {"100 °C": 13.0, "250 °C": 14.0, "400 °C": 14.0}}], "rates": {"100 °C": {"prefactor_THz": 14.0, "log10_of_the_rate_per_second": {"r²SCAN": 1.5, "HSE06": 1.7, "DD-PBE0": 1.8, "HISS": 2.4, "HSE06, relaxed": 1.7}, "range_in_decades": 0.9}, "250 °C": {"prefactor_THz": 15.0, "log10_of_the_rate_per_second": {"r²SCAN": 4.9, "HSE06": 5.0, "DD-PBE0": 5.1, "HISS": 5.5, "HSE06, relaxed": 5.0}, "range_in_decades": 0.6}, "400 °C": {"prefactor_THz": 16.0, "log10_of_the_rate_per_second": {"r²SCAN": 6.7, "HSE06": 6.8, "DD-PBE0": 6.9, "HISS": 7.2, "HSE06, relaxed": 6.8}, "range_in_decades": 0.4}}, "notes": ["Its rates count the other saddle given too, while the barrier and the prefactor beside them are those of r²SCAN's highest alone. A height over it is from single points at both saddles, as the search left them, with spin tested only at a narrow gap. Relaxed HSE06 takes HSE06's."]}], "barriers_of_the_other_hops_that_were_found,_in_r²SCAN_at_the_lower_cutoff_eV": [1.33, 1.43, 1.86]}, {"charge": "0", "start": {"it_is": "a peroxide ion", "bonds": ["O–O at 1.469 Å"], "its_anions": [{"atom": "O", "its_metals_(and_how_many_O_each_has)": "Ga at 1.97 Å (5 O), Zn at 2.06 Å (4 O)", "Bader_charge_e": -0.71}, {"atom": "O", "its_metals_(and_how_many_O_each_has)": "In at 2.15 Å (5 O), In at 2.16 Å (6 O)", "Bader_charge_e": -0.67}]}, "other_charges'_lowest_forms,_with_electrons_at_the_conduction_edge": {"−1": {"away_Å": 6.4, "over_this_start,_with_that_move_but_no_barrier_eV": {"r²SCAN": -0.17, "HSE06": -0.1, "DD-PBE0": -0.54, "HISS": -0.42, "HSE06, relaxed": -0.16}}, "−2": {"away_Å": 6.3, "over_this_start,_with_that_move_but_no_barrier_eV": {"r²SCAN": -1.31, "HSE06": -1.63, "DD-PBE0": -2.53, "HISS": -2.39, "HSE06, relaxed": -1.69}}}, "search": "36 relaxations at neighbouring places, 19 NEBs and 22 saddles, some of which may be the same", "hops": [{"hop": "the O–O bond passes to another pair of O", "saddles_on_the_way": 1, "film's_change": {"furthest_move": "O by 1.50 Å", "move_over_0.5_Å": "3 O", "bonds_broken": "1 In–O", "bonds_made": "2 In–O"}, "saddle": {"its_unstable_mode_moves_most": "O", "bonds": ["O–O at 2.017 Å", "O–O at 1.893 Å"], "its_anions": [{"atom": "O", "its_metals_(and_how_many_O_each_has)": "Ga at 1.92 Å (5 O), Zn at 1.99 Å (4 O), In at 2.55 Å (7 O)", "Bader_charge_e": -1.06}, {"atom": "O", "its_metals_(and_how_many_O_each_has)": "Ga at 1.85 Å (4 O), Ga at 1.97 Å (5 O), In at 2.56 Å (7 O)", "Bader_charge_e": -1.02}, {"atom": "O", "its_metals_(and_how_many_O_each_has)": "In at 2.05 Å (7 O), In at 2.06 Å (5 O)", "Bader_charge_e": -0.67}], "moving_O's_metals": "In at 2.05 Å (7 O), In at 2.06 Å (5 O)", "atoms_within_3.5_Å_of_the_moving_O_xyz": "O 0.00 0.00 0.00; O -1.74 0.18 0.71; O 1.48 -0.91 -1.03; In -0.48 -1.98 0.20; In 0.19 1.73 -1.11; O -0.32 -1.48 2.34; O -1.94 1.54 -1.54; O -1.08 -2.21 -1.85; Ga -1.77 -0.26 2.51; O 2.45 1.66 -0.88; Zn 0.75 -1.85 -2.63; Ga -3.29 0.79 -0.35; Ga 2.88 0.04 -1.93; O 2.34 -2.26 1.29", "imaginary_wavenumber_cm⁻¹": 358}, "end": {"it_is": "a peroxide ion", "bonds": ["O–O at 1.460 Å"], "its_anions": [{"atom": "O", "its_metals_(and_how_many_O_each_has)": "Ga at 1.89 Å (4 O), Ga at 2.05 Å (5 O)", "Bader_charge_e": -0.72}, {"atom": "O", "its_metals_(and_how_many_O_each_has)": "In at 2.11 Å (6 O), In at 2.16 Å (7 O)", "Bader_charge_e": -0.67}]}, "end_over_the_start_eV": {"r²SCAN": 0.51, "HSE06": 0.56, "DD-PBE0": 0.57, "HISS": 0.62}, "barrier_eV": {"r²SCAN": 1.48, "HSE06": 1.92, "DD-PBE0": 2.03, "HISS": 2.3, "HSE06, relaxed": 1.92}, "barrier's_range_across_methods": {"eV": 0.82, "percent_of_their_mean": 43}, "zero-point_change_eV": -0.04, "rates": {"100 °C": {"prefactor_THz": 20.0, "log10_of_the_rate_per_second": {"r²SCAN": -6.7, "HSE06": -12.7, "DD-PBE0": -14.1, "HISS": -17.8, "HSE06, relaxed": -12.6}, "range_in_decades": 11.1}, "250 °C": {"prefactor_THz": 17.0, "log10_of_the_rate_per_second": {"r²SCAN": -1.0, "HSE06": -5.3, "DD-PBE0": -6.3, "HISS": -8.9, "HSE06, relaxed": -5.2}, "range_in_decades": 7.9}, "400 °C": {"prefactor_THz": 16.0, "log10_of_the_rate_per_second": {"r²SCAN": 2.1, "HSE06": -1.2, "DD-PBE0": -2.0, "HISS": -4.0, "HSE06, relaxed": -1.2}, "range_in_decades": 6.2}}, "notes": ["At the end, relaxing in HSE06 led to another structure, with a move of 0.7 Å, so that has no value."]}], "barriers_of_the_other_hops_that_were_found,_in_r²SCAN_at_the_lower_cutoff_eV": [1.53, 1.61, 1.66, 1.67, 1.98, 2.13, 2.28], "notes": ["In r²SCAN, HSE06, DD-PBE0, HISS and relaxed HSE06, another charge's lowest form lies under the top of every hop that was found, so it may sooner change its charge in a film that has free electrons. Doing so in place may take more."]}], "note_on_the_runs": "A run of rough relaxations has up to four, with the time of all and the steps of the longest.", "run_times": ["rough r²SCAN relaxations of a search, in our DFT code, 15 runs (172 atoms): 330 to 2,427 s each on 4 vCPUs (AMD EPYC, Intel Xeon).", "rough r²SCAN bands, with their saddles and descents, in our DFT code, 38 runs (172 atoms): 245 to 8,342 s each on 4 vCPUs (AMD EPYC, Intel Xeon).", "r²SCAN saddle search and single point, in our DFT code, 3 runs (172 atoms): 205 to 344 s each on 8 vCPUs (AMD EPYC, Intel Xeon).", "single points in HSE06, DD-PBE0, HISS, with the search for lower states, in our DFT code, 6 runs (172 atoms): 664 to 1,306 s each on 16 vCPUs (AMD EPYC, Intel Xeon).", "HSE06 saddle search and single point, in our DFT code, 3 runs (172 atoms): 670 to 1,482 s each on 16 vCPUs (AMD EPYC, Intel Xeon).", "r²SCAN relaxation and single point, in our DFT code, 3 runs (172 atoms): 294 to 648 s each on 8 vCPUs (Intel Xeon).", "HSE06 relaxation and single point, in our DFT code, 3 runs (172 atoms): 418 to 578 s each on 16 vCPUs (AMD EPYC).", "the whole cell's rough r²SCAN force constants, by finite differences, in our DFT code, 7 runs (172 atoms): 189 to 244 s each on one H100.", "the whole cell's rough r²SCAN force constants, by finite differences, in our DFT code (172 atoms): 11,021 s on 4 vCPUs (AMD EPYC).", "single points in r²SCAN, HSE06, DD-PBE0, HISS, with the search for lower states, in our DFT code, 5 runs (172 atoms): 44 to 54 s each on one H100."]}